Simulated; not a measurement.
{"formula": "Sr4Pt9Al24", "space_group": "P-1", "property": "orbital make-up of the electronic states", "method": {"name": "r²SCAN, with Löwdin's projections of the states", "program": "our DFT code", "known_error": "In our tests on 61 crystals, our DFT code and VASP agreed within 0.05 eV on a centre and 1 point on a share nine times in ten, but another choice of orbitals often changes a share by 10 to 60% of itself, and typically moves a centre by 0.1 eV, or by 0.3 for an early metal's d and 0.7 for a metal's p."}, "notes": ["Our DFT code projects the states on free atoms' orbitals, made orthogonal by Löwdin's method, and our own script averages over energy, so counts and shares are approximate.", "A shell's centre is the mean energy of the middle 80% of its filled states, over all its element's atoms, and its marks are the means around their 10% and 90% points. Its count includes its share of the bonds, so a formally empty shell has one too.", "Energies are from the Fermi level, and states are counted down to −12 eV, or −17 for Al 3p. A shell may have gaps between its marks, so its centre is a mean and needn't be a level. Weight in a distant band can pull a mark far out, and the centre too.", "Densities of states are of both spins, and are converged to about 5%, except beside narrow peaks and in dips. Those at the Fermi level are averaged over about 0.1 eV, so beside a steep edge they take in its tail.", "The rest of the states lies in shells that aren't named, such as most elements' outer s, or in no orbital, as between the atoms. Most metals' empty p shells aren't projected on, so their neighbours' counts and shares take in part of that weight.", "The empty d shell of Sr is projected on for the shares, and not for the counts.", "The d shell of Sr is wide enough to take in part of the neighbours' states, so its weight at the Fermi level can be too high.", "These states are calculated without spin–orbit coupling, which would split Pt 5d."], "structure": {"cell": {"a": 7.552, "b": 7.552, "c": 13.516, "alpha": 84.7, "beta": 79.25, "gamma": 60.13}, "sites": [["Sr", "2i", 0.0628, 0.3329, 0.806], ["Sr", "2i", 0.2678, 0.9992, 0.1941], ["Pt", "1a", 0, 0, 0], ["Pt", "2i", 0.1162, 0.0058, 0.6342], ["Pt", "2i", 0.2062, 0.3332, 0.3657], ["Pt", "2i", 0.3293, 0.3294, 0.0001], ["Pt", "2i", 0.4553, 0.3277, 0.6339], ["Al", "2i", 0.0211, 0.6666, 0.9508], ["Al", "2i", 0.1229, 0.6656, 0.6615], ["Al", "2i", 0.147, 0.3333, 0.5571], ["Al", "2i", 0.1845, 0.0016, 0.4429], ["Al", "2i", 0.1953, 0.8666, 0.8138], ["Al", "2i", 0.23, 0.657, 0.3407], ["Al", "2i", 0.3234, 0.6634, 0.0397], ["Al", "2i", 0.3497, 0.9956, 0.9509], ["Al", "2i", 0.3953, 0.4647, 0.815], ["Al", "2i", 0.4036, 0.3336, 0.1849], ["Al", "2i", 0.4466, 0.9916, 0.6612], ["Al", "2i", 0.4798, 0.6685, 0.5575]], "relaxed_in": "r²SCAN", "starting_structure": "a guess, made by putting other elements into another crystal's structure, and relaxing or resizing it with learned potentials"}, "values": {"filled_shells": {"Pt 5d": {"electrons_per_atom": 9.0, "centre_eV": -4.32, "lower_mark_eV": -5.8, "upper_mark_eV": -2.7}, "Al 3p": {"electrons_per_atom": 2.2, "centre_eV": -3.44, "lower_mark_eV": -7.6, "upper_mark_eV": -0.6}}, "states_at_the_fermi_level_per_eV_per_atom": 0.3, "mean_states_per_eV_per_atom_in_ranges_from_the_fermi_level": {"−1.5 to 0 eV": 0.42, "−0.3 to 0 eV": 0.31, "0 to 0.3 eV": 0.26, "0 to 1.5 eV": 0.14}, "shares_at_the_fermi_level_percent": {"Al 3p": 55, "Sr 4d": 19, "Pt 5d": 11, "the rest": 15}, "states_at_the_fermi_level_per_eV_per_atom_of_its_element": {"Sr 4d": 0.53, "Pt 5d": 0.13, "Al 3p": 0.26}}, "ground_state": {"method": "r²SCAN", "program": "our DFT code", "energy_above_hull_meV_per_atom": 0, "magnetic_order": "none"}, "notes_on_the_results": {"notes": ["Within 1.5 eV of the Fermi level the density of states, per eV and atom and averaged over about 0.1 eV, is highest (0.50) at −0.70 eV. Within 1.5 eV of the Fermi level it is lowest (0.066) at +1.30 eV."]}, "run_times": {"this_property": ["Our DFT code, r²SCAN single point with density of states, 2 runs (37 atoms, 108 k-points, 500-point k-mesh for the density of states): 7.3 to 7.9 min each on 16 vCPUs (AMD EPYC).", "Of these, the runs added for the analysis of the shells (methods run: r²SCAN) used 2.1 vCPU-hours.", "Of these, the runs added for the analysis of the Fermi level (methods run: r²SCAN) used 1.9 vCPU-hours.", "A calculation may also rest on runs that weren't added for it."]}}